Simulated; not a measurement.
{"reaction": "SiCl4 + Al(CH3)3 → SiCl3CH3 + Al(CH3)2Cl", "what": "Exchange of ligands in the gas: Cl on Si changes places with CH3 on the Al of Al(CH3)3.", "about": "One reaction of two uncharged molecules in the gas. The first is a precursor for atomic layer or chemical vapour deposition, a fragment of one or the product of its earlier exchanges, and the other a co-reactant, etchant, by-product or radical that it may meet. Such reactions run where doses overlap, and are only analogues of those on a surface. The reaction was listed by rule, so the same pair may react faster in another way, and its molecules may never have been made. Each is taken as a monomer, though some, such as BH3 and many of Al's, dimerise. Formulas show which atoms are joined, and no multiple bonds.", "method": {"program": "PySCF 2.15.1, in Gaussian basis sets with density fitting. Elements beyond Kr have scalar-relativistic core potentials, and lighter ones no relativity.", "search": "The learned potential OrbMol-v2 searched each molecule's shapes, conformers and spins. It sought the path from random guesses with the bonds half made, and by drawing the free molecules together, and followed each saddle down on both sides. Isomers of one complex are taken to interconvert freely.", "structures": "The lowest few forms of each molecule and the lowest path's saddles were relaxed in ωB97X-D3(BJ), in def2-TZVP with def2-SVP on C and H. So were that path's intermediates, and the reactants' complex and the deepest one where the potential binds them by over 34 kJ/mol, in one whole spin. That functional also gave the harmonic vibrations (by finite differences), the dipoles, the Mayer bond orders and the Hirshfeld charges, whose free atoms are spherical, spin-restricted Hartree–Fock ones.", "energies": "Single points on those structures in def2-TZVPD, with no counterpoise correction. ωB97M-V is the main method, and each molecule has the spin that is lowest in it. Open shells are unrestricted, and so is a singlet saddle, pair's complex or molecule with a partly filled d shell, where ωB97X-D3(BJ) finds that lower. Those states were tested for stability only in that functional, from which the others start. The d⁰ molecules of Cr, Ru and Os were tested too, unless a doubt says otherwise, but are taken as open shells only where all four functionals prefer that by 8 kJ/mol or more, since exact exchange favours it. Other singlet molecules are restricted and untested. r²SCAN has no exact exchange, and usually puts barriers too low. Spin–orbit coupling is left out, but for the levels of free O, OH and halogen atoms, which are from separate first-order PBE0 runs in our DFT code.", "CCSD(T)": "On restricted Hartree–Fock orbitals with a frozen core, in def2-TZVPP, plus MP2's change on going to def2-QZVPP. It isn't extrapolated to a complete basis. Transition metals' outer s and p shells, and the d shells of Ga to Br and In to I, are correlated in these valence bases with no counterpoise correction, which overbinds their saddles and complexes (by up to 26 kJ/mol, or 39%, in a few tests in MP2).", "thermal_terms": "Ideal gases at 1 bar, of rigid rotors with unscaled harmonic vibrations, each in one conformer. The entropy of modes under about 100 cm⁻¹ is damped by Grimme's formula. All the methods share these terms.", "rates": "Transition-state theory from the free reactants over each saddle, with Eckart's tunnelling. That is in series with their meeting, as hard spheres 5 Å across, and with the products' parting, by detailed balance with such a meeting (or for a single product, with its falling apart at kT/h). They're forward rates, in the limit of high pressure, with any complex in a steady state. An error of 10 kJ/mol changes one eightfold at 300 °C. The shared entropies' error can be tenfold too, and isn't in the spread."}, "known_errors": ["Against measurements on small molecules, ωB97M-V missed three of our five marks. Its reaction enthalpies are off by 7 kJ/mol on average (8%) in 27 cases with no transition metal, which passed, and by 20 (24%) in 14 with one, which missed. Its 16 rates of abstraction are off threefold on average, which passed. Its 12 other rates are off twentyfold, and their changes between like cases by 106%, which missed. The worst are its only two of transition metals: Ti(NMe2)4 with NH3 is ten million times too slow, for no known reason, and Fe(CO)4 with H2, which changes spin, 20,000 times too fast. Its 20 activation energies are off by 7 kJ/mol (42%), which missed. In that order CCSD(T), which lacks that Ti case, is off by 6%, 16%, elevenfold, eightfold and 21%. Four more cases have no calculated rate. Nearly all the rates are of silanes and germanes, and none is of Mo, W, Ru, Rh or Ir, nor of an exchange between centres, a silylation, an addition to an oxo or a transfer of O.", "In 47 random cases with a rate, most of them small, a separate search from other random starts gave one over ten times higher in 1 (2%), by 300,000 times, and over ten times lower in 2.", "DFT refines only the potential's lowest saddle for a stage, unless that fails. "], "molecules": {"SiCl4": {"spin": "singlet", "reacting_bonds": ["Si–Cl 2.02 Å, order 1.25"], "charges_e": ["Si +0.34"], "dipole_D": 0.01, "symmetry_number": 12}, "Al(CH3)3": {"spin": "singlet", "reacting_bonds": ["Al–C 1.96 Å, order 1.05"], "dipole_D": 0.01, "symmetry_number": 6}, "SiCl3CH3": {"spin": "singlet", "reacting_bonds": ["Si–C 1.84 Å, order 1.18"], "charges_e": ["Si +0.36"], "dipole_D": 2.03, "symmetry_number": 3}, "Al(CH3)2Cl": {"spin": "singlet", "reacting_bonds": ["Al–Cl 2.11 Å, order 1.14"], "charges_e": ["Al +0.58"], "dipole_D": 2.18, "symmetry_number": 2}}, "reaction_enthalpy_at_298_K_kJ_mol": {"ωB97M-V": -104.1, "PW6B95-D3(BJ)": -104.0, "PBE0-D3(BJ)": -104.9, "r²SCAN-D4": -105.4, "CCSD(T)": -105.3, "range": "1.4 kJ/mol, 1% of their mean size", "signs": "agree"}, "of_which_zero_point_kJ_mol": 5.2, "reaction_entropy_at_298_K_J_mol_K": 13.8, "ωB97M-V_reaction_free_energy_at_1_bar_kJ_mol": {"100 °C": -109.6, "200 °C": -111.4, "300 °C": -113.1, "400 °C": -114.9}, "paths": [{"whole_spin": "singlet", "tries": 152, "path": "The lowest found. A lower one may exist.", "stages": [{"saddle_between": "the reactants' complex and the products' complex, by descents on the potential, whose saddle is like this one", "imaginary_mode_cm-1": "200i", "enthalpy_over_the_free_reactants_at_298_K_kJ_mol": {"ωB97M-V": 71.3, "PW6B95-D3(BJ)": 63.9, "PBE0-D3(BJ)": 63.1, "r²SCAN-D4": 68.0, "CCSD(T)": 79.4, "range": "16.3 kJ/mol, 24% of their mean size", "signs": "agree"}, "of_which_zero_point_kJ_mol": 8.4, "entropy_at_298_K_J_mol_K": -179.8, "parting": ["Si–Cl 2.13 Å, order 0.90", "Al–C 2.04 Å, order 0.71"], "forming": ["Si–C 2.42 Å, order 0.47", "Al–Cl 2.35 Å, order 0.47"], "charge_on_the_first_reactants_atoms_e": 0.05, "structure_Å": "Cl 0.00 0.00 0.00; Si 0.59 -1.55 -1.20; Cl -0.91 -2.88 -0.62; Cl 2.16 -2.81 -0.85; Cl -0.15 -1.44 -3.20; Al 1.97 -0.53 -3.66; C 1.60 1.09 -4.68; H 1.22 0.85 -5.68; H 0.86 1.74 -4.18; H 2.52 1.69 -4.82; C 3.01 -2.02 -4.33; H 4.08 -1.76 -4.40; H 2.69 -2.29 -5.35; H 2.93 -2.93 -3.71; C 2.32 0.05 -1.74; H 3.35 0.06 -2.18; H 1.95 1.08 -1.73; H 2.56 -0.22 -0.71"}], "lowest_complexes_found": [{"what": "the products' complex", "enthalpy_over_the_free_reactants_at_298_K_kJ_mol": {"ωB97M-V": -134.1, "PW6B95-D3(BJ)": -135.2, "PBE0-D3(BJ)": -135.9, "r²SCAN-D4": -133.7, "range": "2.2 kJ/mol, 2% of their mean size", "signs": "agree"}, "entropy_at_298_K_J_mol_K": -148.5, "parting": ["Si–Cl 3.76 Å, order 0.02", "Al–C 3.95 Å, order 0.00"], "forming": ["Si–C 1.83 Å, order 1.20", "Al–Cl 2.14 Å, order 1.04"], "other_bonds_between_the_two": ["Cl–Al 2.60 Å, order 0.29"], "charge_on_the_first_reactants_atoms_e": -0.04}]}], "rates": {"°C": [100, 200, 300, 400], "log10_rate_constant_cm3_per_molecule_and_s": {"ωB97M-V": [-25.8, -23.5, -21.9, -20.8], "PW6B95-D3(BJ)": [-24.7, -22.7, -21.3, -20.3], "PBE0-D3(BJ)": [-24.6, -22.6, -21.2, -20.2], "r²SCAN-D4": [-25.3, -23.1, -21.6, -20.6], "CCSD(T)": [-26.9, -24.4, -22.7, -21.5], "range": [2.3, 1.8, 1.5, 1.3]}, "ωB97M-V_log10_chance_per_collision": [-16.3, -14.0, -12.5, -11.5], "ωB97M-V_limited_at_300_°C_by": "a saddle", "ωB97M-V_tunnelling_factor_at_the_highest_saddle": [1.0, 1.0, 1.0, 1.0]}, "run_times": ["search over shapes, conformers and spins, with the learned potential OrbMol-v2, 4 runs (5 to 13 atoms): 10 to 28 s each on 4 vCPUs (AMD EPYC, Intel Xeon).", "ωB97X-D3(BJ) relaxations and vibrations, and single points in four functionals, in PySCF, 2 runs (5 to 8 atoms): 105 to 155 s each on 8 vCPUs (AMD EPYC).", "ωB97X-D3(BJ) relaxations and vibrations, and single points in four functionals, in PySCF, 2 runs (10 to 13 atoms): 141 to 320 s each on 4 vCPUs (AMD EPYC).", "search for a reaction's path, with the learned potential OrbMol-v2, 2 runs (18 atoms): 508 to 575 s each on 16 vCPUs (AMD EPYC, Intel Xeon).", "ωB97X-D3(BJ) saddle search and vibrations, and single points in four functionals, in PySCF (18 atoms): 979 s on 16 vCPUs (AMD EPYC).", "ωB97X-D3(BJ) relaxation of a complex, its vibrations, and single points in four functionals, in PySCF (18 atoms): 1,098 s on 16 vCPUs (AMD EPYC).", "CCSD(T) in a triple-zeta basis, and MP2 in that and a quadruple-zeta one, in PySCF (18 atoms): 4,707 s on 32 vCPUs (AMD EPYC).", "CCSD(T) in a triple-zeta basis, and MP2 in that and a quadruple-zeta one, in PySCF, 4 runs (5 to 13 atoms): 164 to 398 s each on 8 vCPUs (AMD EPYC)."]}